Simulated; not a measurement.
{"reaction": "RhCl(CO)2 + H2O → RhH(OH)Cl(CO)2", "what": "Oxidative addition in the gas: the metal inserts into the O–H bond of H2O.", "about": "One reaction of two uncharged molecules in the gas. The first is a precursor for atomic layer or chemical vapour deposition, a fragment of one or the product of its earlier exchanges, and the other a co-reactant, etchant, by-product or radical that it may meet. Such reactions run where doses overlap, and are only analogues of those on a surface. The reaction was listed by rule, so the same pair may react faster in another way, and its molecules may never have been made. Each is taken as a monomer, though some, such as BH3 and many of Al's, dimerise. Formulas show which atoms are joined, and no multiple bonds.", "method": {"program": "PySCF 2.15.1, in Gaussian basis sets with density fitting. Elements beyond Kr have scalar-relativistic core potentials, and lighter ones no relativity.", "search": "The learned potential OrbMol-v2 searched each molecule's shapes, conformers and spins. It sought the path from random guesses with the bonds half made, and by drawing the free molecules together, and followed each saddle down on both sides. Isomers of one complex are taken to interconvert freely.", "structures": "The lowest few forms of each molecule and the lowest path's saddles were relaxed in ωB97X-D3(BJ), in def2-TZVP with def2-SVP on C and H. So were that path's intermediates, and the reactants' complex and the deepest one where the potential binds them by over 34 kJ/mol, in one whole spin. That functional also gave the harmonic vibrations (by finite differences), the dipoles, the Mayer bond orders and the Hirshfeld charges, whose free atoms are spherical, spin-restricted Hartree–Fock ones.", "energies": "Single points on those structures in def2-TZVPD, with no counterpoise correction. ωB97M-V is the main method, and each molecule has the spin that is lowest in it. Open shells are unrestricted, and so is a singlet saddle, pair's complex or molecule with a partly filled d shell, where ωB97X-D3(BJ) finds that lower. Those states were tested for stability only in that functional, from which the others start. The d⁰ molecules of Cr, Ru and Os were tested too, unless a doubt says otherwise, but are taken as open shells only where all four functionals prefer that by 8 kJ/mol or more, since exact exchange favours it. Other singlet molecules are restricted and untested. r²SCAN has no exact exchange, and usually puts barriers too low. Spin–orbit coupling is left out, but for the levels of free O, OH and halogen atoms, which are from separate first-order PBE0 runs in our DFT code.", "CCSD(T)": "On restricted Hartree–Fock orbitals with a frozen core, in def2-TZVPP, plus MP2's change on going to def2-QZVPP. It isn't extrapolated to a complete basis. Transition metals' outer s and p shells, and the d shells of Ga to Br and In to I, are correlated in these valence bases with no counterpoise correction, which overbinds their saddles and complexes (by up to 26 kJ/mol, or 39%, in a few tests in MP2).", "thermal_terms": "Ideal gases at 1 bar, of rigid rotors with unscaled harmonic vibrations, each in one conformer. The entropy of modes under about 100 cm⁻¹ is damped by Grimme's formula. All the methods share these terms.", "rates": "Transition-state theory from the free reactants over each saddle, with Eckart's tunnelling. That is in series with their meeting, as hard spheres 5 Å across, and with the products' parting, by detailed balance with such a meeting (or for a single product, with its falling apart at kT/h). They're forward rates, in the limit of high pressure, with any complex in a steady state. An error of 10 kJ/mol changes one eightfold at 300 °C. The shared entropies' error can be tenfold too, and isn't in the spread."}, "known_errors": ["Against measurements on small molecules, ωB97M-V missed three of our five marks. Its reaction enthalpies are off by 7 kJ/mol on average (8%) in 27 cases with no transition metal, which passed, and by 20 (24%) in 14 with one, which missed. Its 16 rates of abstraction are off threefold on average, which passed. Its 12 other rates are off twentyfold, and their changes between like cases by 106%, which missed. The worst are its only two of transition metals: Ti(NMe2)4 with NH3 is ten million times too slow, for no known reason, and Fe(CO)4 with H2, which changes spin, 20,000 times too fast. Its 20 activation energies are off by 7 kJ/mol (42%), which missed. In that order CCSD(T), which lacks that Ti case, is off by 6%, 16%, elevenfold, eightfold and 21%. Four more cases have no calculated rate. Nearly all the rates are of silanes and germanes, and none is of Mo, W, Ru, Rh or Ir, nor of an exchange between centres, a silylation, an addition to an oxo or a transfer of O.", "In 47 random cases with a rate, most of them small, a separate search from other random starts gave one over ten times higher in 1 (2%), by 300,000 times, and over ten times lower in 2.", "DFT refines only the potential's lowest saddle for a stage, unless that fails. "], "molecules": {"RhCl(CO)2": {"spin": "singlet", "charges_e": ["Rh +0.27"], "dipole_D": 3.4, "symmetry_number": 1}, "H2O": {"spin": "singlet", "reacting_bonds": ["O–H 0.96 Å, order 1.00"], "dipole_D": 2.05, "symmetry_number": 2}, "RhH(OH)Cl(CO)2": {"spin": "singlet", "reacting_bonds": ["Rh–O 1.92 Å, order 0.90", "Rh–H 1.50 Å, order 0.93"], "charges_e": ["Rh +0.40"], "dipole_D": 4.32, "symmetry_number": 1}}, "the_parted_bond_in_the_product": "O–H 2.69 Å, order 0.00", "reaction_enthalpy_at_298_K_kJ_mol": {"ωB97M-V": 32.8, "PW6B95-D3(BJ)": 41.8, "PBE0-D3(BJ)": 37.9, "r²SCAN-D4": 7.6, "CCSD(T)": 32.1, "range": "34.2 kJ/mol, 112% of their mean size", "signs": "agree"}, "of_which_zero_point_kJ_mol": 4.3, "reaction_entropy_at_298_K_J_mol_K": -150.1, "ωB97M-V_reaction_free_energy_at_1_bar_kJ_mol": {"100 °C": 88.8, "200 °C": 103.7, "300 °C": 118.5, "400 °C": 133.0}, "paths": [{"whole_spin": "singlet", "tries": 256, "path": "The lowest found. A lower one may exist.", "stages": [{"saddle_between": "the reactants' complex and the product, by descents in DFT", "imaginary_mode_cm-1": "1023i", "enthalpy_over_the_free_reactants_at_298_K_kJ_mol": {"ωB97M-V": 71.8, "PW6B95-D3(BJ)": 75.7, "PBE0-D3(BJ)": 71.0, "r²SCAN-D4": 41.4, "CCSD(T)": 66.5, "range": "34.3 kJ/mol, 53% of their mean size", "signs": "agree"}, "of_which_zero_point_kJ_mol": -0.4, "entropy_at_298_K_J_mol_K": -154.0, "parting": ["O–H 1.63 Å, order 0.24"], "forming": ["Rh–O 1.98 Å, order 0.70", "Rh–H 1.54 Å, order 0.73"], "charge_on_the_first_reactants_atoms_e": 0.15, "structure_Å": "Rh 0.00 0.00 0.00; C -1.03 1.59 0.23; O -1.63 2.54 0.39; C -1.00 -0.65 -1.51; O -1.60 -1.12 -2.34; Cl 1.35 -1.84 -0.20; O 0.82 0.36 1.77; H -0.54 -0.44 1.37; H 1.47 -0.35 1.88"}], "lowest_complexes_found": [{"what": "the reactants' complex", "enthalpy_over_the_free_reactants_at_298_K_kJ_mol": {"ωB97M-V": -107.6, "PW6B95-D3(BJ)": -101.3, "PBE0-D3(BJ)": -103.4, "r²SCAN-D4": -109.3, "range": "8.0 kJ/mol, 8% of their mean size", "signs": "agree"}, "entropy_at_298_K_J_mol_K": -144.1, "parting": ["O–H 0.98 Å, order 0.91"], "forming": ["Rh–O 2.16 Å, order 0.35", "Rh–H 2.44 Å, order 0.00"], "charge_on_the_first_reactants_atoms_e": -0.15}]}], "rates": {"°C": [100, 200, 300, 400], "log10_rate_constant_cm3_per_molecule_and_s": {"ωB97M-V": [-24.2, -22.0, -20.5, -19.4], "PW6B95-D3(BJ)": [-24.7, -22.4, -20.8, -19.7], "PBE0-D3(BJ)": [-24.1, -21.9, -20.4, -19.3], "r²SCAN-D4": [-19.9, -18.6, -17.7, -17.0], "CCSD(T)": [-23.4, -21.4, -20.0, -19.0], "range": [4.8, 3.8, 3.1, 2.7]}, "ωB97M-V_log10_chance_per_collision": [-14.9, -12.8, -11.3, -10.3], "ωB97M-V_limited_at_300_°C_by": "a saddle", "ωB97M-V_tunnelling_factor_at_the_highest_saddle": [2.1, 1.6, 1.3, 1.2]}, "doubts": ["A single product has to lose its energy in collisions, so at a reactor's low pressure the rate can be far lower, or the product may fall apart in another way."], "run_times": ["search over shapes, conformers and spins, with the learned potential OrbMol-v2, 3 runs (3 to 9 atoms): 13 to 47 s each on 4 vCPUs (AMD EPYC, Intel Xeon).", "ωB97X-D3(BJ) relaxations and vibrations, and single points in four functionals, in PySCF (6 atoms): 1,873 s on 16 vCPUs (AMD EPYC).", "ωB97X-D3(BJ) relaxations and vibrations, and single points in four functionals, in PySCF (3 atoms): 18 s on 4 vCPUs (AMD EPYC).", "ωB97X-D3(BJ) relaxations and vibrations, and single points in four functionals, in PySCF (9 atoms): 460 s on 8 vCPUs (AMD EPYC).", "search for a reaction's path, with the learned potential OrbMol-v2, 3 runs (9 atoms): 178 to 379 s each on 16 vCPUs (AMD EPYC).", "ωB97X-D3(BJ) saddle search and vibrations, and single points in four functionals, in PySCF (9 atoms): 954 s on 8 vCPUs (AMD EPYC).", "ωB97X-D3(BJ) relaxation of a complex, its vibrations, and single points in four functionals, in PySCF (9 atoms): 487 s on 8 vCPUs (Intel Xeon).", "CCSD(T) in a triple-zeta basis, and MP2 in that and a quadruple-zeta one, in PySCF, 2 runs (9 atoms): 1,081 to 1,185 s each on 16 vCPUs (AMD EPYC, Intel Xeon).", "CCSD(T) in a triple-zeta basis, and MP2 in that and a quadruple-zeta one, in PySCF (6 atoms): 564 s on 8 vCPUs (AMD EPYC).", "CCSD(T) in a triple-zeta basis, and MP2 in that and a quadruple-zeta one, in PySCF (3 atoms): 5 s on 4 vCPUs (AMD EPYC)."]}